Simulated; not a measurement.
{"material": "amorphous Al₆₁Ta₂₈Si₁₁ oxide", "family": "silicate, aluminate and oxynitride glasses", "design": {"Al": 61, "Mg": 0, "Sr": 0, "La": 0, "Y": 0, "Sc": 0, "Ta": 28, "Ti": 0, "nitrogen": 0}, "nominal_atomic_percent": {"Al": 21.52, "Ta": 9.88, "Si": 3.88, "O": 64.73}, "method": "One small cell of this glass, which a learned potential quenched from the melt. r²SCAN in the DFT code relaxed the atoms without spin, in a cell whose volume the potential had set, and HSE06 was run on the result. A gap lies between a cell's highest filled and lowest empty levels at Γ, so tail and defect states count. The formation energy is from the elements' crystals and O₂ and N₂ molecules, with no correction. The quench is many orders of magnitude faster than any real melt's, and the glass has no hydrogen or pores, so a deposited film may be denser or lighter. This composition may crystallise or unmix when it is really melted.", "check_against_measurements": "None of these values has been checked against measurements.", "atoms_in_the_cell": {"Al": 18, "O": 53, "Si": 3, "Ta": 8}, "shows_crystalline_order": false, "formation_energy_ev_per_atom": -3.052, "r2scan_gap_ev": 4.343, "hse06_gap_ev": 5.489, "relaxation": {"converged": true, "steps": 8, "energy_change_ev": -0.171, "largest_force_left_ev_per_angstrom": 0.034}, "structure_from_the_learned_potential": {"cubic_cell_side_angstrom": 10.268, "positions_angstrom": {"Al": [[8.777, 4.347, 0.278], [8.751, 7.061, 8.801], [1.514, 2.675, 3.637], [9.414, 1.372, 0.019], [9.342, 4.739, 7.279], [9.931, 2.284, 6.169], [9.588, 7.167, 6.187], [1.704, 5.95, 8.172], [3.846, 9.384, 5.264], [1.57, 3.473, 0.207], [0.313, 5.338, 2.645], [3.769, 6.526, 5.609], [6.951, 6.165, 5.203], [2.028, 4.492, 5.402], [4.761, 4.543, 3.365], [1.099, 0.705, 8.708], [3.484, 9.945, 9.962], [7.39, 2.725, 8.499]], "O": [[4.627, 8.989, 9.025], [6.181, 8.092, 2.128], [2.016, 4.411, 8.994], [6.516, 9.094, 6.86], [3.41, 8.449, 1.042], [6.485, 4.896, 3.956], [0.061, 6.319, 7.612], [5.97, 3.658, 8.915], [7.395, 7.687, 4.448], [1.933, 6.962, 9.561], [3.104, 7.42, 3.952], [4.288, 0.64, 5.985], [3.76, 4.95, 4.723], [2.118, 2.398, 2.025], [1.682, 9.595, 9.689], [2.247, 9.785, 4.643], [9.027, 8.359, 7.367], [2.445, 5.798, 6.583], [3.835, 8.13, 6.479], [8.747, 5.225, 9.028], [4.436, 6.074, 8.632], [4.043, 0.858, 0.898], [8.396, 2.733, 9.953], [1.371, 4.444, 3.698], [3.498, 3.397, 0.313], [6.976, 1.055, 8.287], [9.796, 9.634, 3.969], [0.931, 6.927, 2.206], [4.633, 2.949, 2.666], [8.705, 0.863, 5.929], [0.198, 4.391, 1.044], [8.576, 3.127, 7.225], [0.053, 2.013, 4.336], [9.201, 0.954, 1.686], [9.587, 7.777, 10.171], [8.37, 5.844, 6.188], [7.905, 2.725, 3.524], [4.491, 5.814, 2.146], [1.021, 1.356, 7.014], [9.052, 5.205, 3.459], [0.426, 7.296, 4.909], [9.501, 0.319, 8.834], [2.464, 2.689, 5.136], [5.527, 6.405, 6.174], [7.213, 10.231, 3.534], [0.434, 3.972, 6.3], [1.149, 9.369, 1.954], [3.828, 3.329, 7.306], [5.023, 8.991, 4.007], [6.997, 7.306, 8.778], [0.777, 2.007, 9.915], [2.971, 0.964, 8.542], [7.564, 4.529, 1.497]], "Si": [[7.792, 4.285, 3.067], [3.719, 2.271, 1.545], [6.606, 8.762, 3.576]], "Ta": [[4.319, 7.637, 2.406], [1.055, 8.05, 0.509], [1.098, 8.625, 3.714], [8.821, 0.984, 3.489], [4.225, 4.267, 8.9], [3.03, 1.714, 6.755], [8.056, 10.117, 7.358], [5.428, 7.796, 7.877]]}}, "structure_relaxed_by_dft": {"cubic_cell_side_angstrom": 10.268, "positions_angstrom": {"Al": [[8.78, 4.367, 0.277], [8.771, 7.059, 8.781], [1.496, 2.646, 3.665], [9.433, 1.369, 0.027], [9.347, 4.742, 7.268], [9.949, 2.287, 6.187], [9.611, 7.18, 6.189], [1.729, 5.934, 8.168], [3.77, 9.311, 5.225], [1.566, 3.495, 0.182], [0.322, 5.353, 2.662], [3.781, 6.537, 5.606], [6.972, 6.182, 5.187], [2.032, 4.495, 5.391], [4.758, 4.547, 3.359], [1.12, 0.695, 8.721], [3.489, 9.92, 9.983], [7.406, 2.715, 8.531]], "O": [[4.648, 8.967, 9.043], [6.181, 8.092, 2.133], [2.028, 4.358, 8.927], [6.51, 9.118, 6.877], [3.381, 8.44, 1.061], [6.491, 4.925, 3.928], [0.074, 6.313, 7.619], [5.978, 3.645, 8.968], [7.427, 7.706, 4.45], [1.933, 6.884, 9.602], [3.125, 7.49, 3.998], [4.22, 0.58, 5.997], [3.758, 4.96, 4.716], [2.114, 2.336, 2.07], [1.696, 9.557, 9.665], [2.198, 9.828, 4.614], [9.023, 8.36, 7.376], [2.439, 5.804, 6.561], [3.815, 8.126, 6.515], [8.746, 5.221, 9.017], [4.428, 6.009, 8.6], [4.036, 0.869, 0.893], [8.419, 2.736, 9.981], [1.372, 4.421, 3.689], [3.456, 3.418, 0.341], [6.991, 1.047, 8.329], [9.772, 9.66, 3.947], [0.927, 6.946, 2.222], [4.639, 2.956, 2.659], [8.68, 0.86, 5.955], [0.208, 4.41, 1.039], [8.586, 3.126, 7.247], [0.014, 2.013, 4.362], [9.227, 0.957, 1.698], [9.606, 7.783, 10.159], [8.381, 5.855, 6.189], [7.899, 2.753, 3.417], [4.448, 5.833, 2.174], [1.036, 1.364, 7.036], [9.054, 5.203, 3.45], [0.414, 7.301, 4.887], [9.505, 0.323, 8.845], [2.462, 2.684, 5.154], [5.543, 6.445, 6.143], [7.199, 10.245, 3.518], [0.433, 3.978, 6.291], [1.12, 9.386, 1.932], [3.947, 3.306, 7.273], [5.031, 8.952, 4.023], [7.007, 7.3, 8.739], [0.792, 2.0, 9.931], [2.991, 0.97, 8.55], [7.551, 4.601, 1.462]], "Si": [[7.784, 4.327, 3.022], [3.693, 2.269, 1.563], [6.606, 8.761, 3.57]], "Ta": [[4.317, 7.654, 2.428], [1.061, 8.024, 0.51], [1.055, 8.66, 3.685], [8.779, 1.007, 3.472], [4.23, 4.221, 8.905], [3.047, 1.713, 6.768], [8.046, 10.118, 7.376], [5.436, 7.798, 7.865]]}}, "run_times": ["a learned potential's quench at 7 K/ps in LAMMPS, 4 melts to a run, 4 runs (397 to 402 atoms): 2,903 to 4,161 s each on 4 vCPUs (AMD EPYC).", "a learned potential's quench of 6 small cells in LAMMPS (82 atoms): 172 s on 4 vCPUs (Intel Xeon).", "r²SCAN relaxation, 6 runs (77 to 82 atoms): 26 to 54 s each on 16 vCPUs (AMD EPYC).", "r²SCAN single point, 6 runs (77 to 82 atoms): 6 to 12 s each on 16 vCPUs (AMD EPYC, Intel Xeon).", "HSE06 single point, 6 runs (77 to 82 atoms): 14 to 49 s each on 16 vCPUs (AMD EPYC, Intel Xeon)."]}